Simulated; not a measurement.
{"formula": "BaAl2P2", "space_group": "P2_1/c", "property": "effective masses", "method": {"name": "r²SCAN without spin–orbit coupling or phonons, as the bare bands' conductivity masses, averaged over each edge's carriers at 300 K", "program": "The DFT code and BoltzTraP2 26.3.1", "known_error": "In our tests against HSE06 with spin–orbit coupling, r²SCAN's mean masses were 8% off for the electrons of 12 semiconductors and 13% off for the holes of nine, which were mostly too light."}, "notes": ["A carrier's mass is the harmonic mean over directions.", "The distance to the next band is the least at one k-point, among the states within 0.1 eV of the edge.", "Coordinates of k are in the reciprocal axes of the conventional cell.", "The remaining notes are on the crystal's structure and ground state.", "The gap in r²SCAN is typically 20 to 30% too narrow, by our tests."], "caution": "The crystal's structure or ground state is in some doubt; see the notes after the results.", "values": {"electron_mass_mₑ": 0.73, "electron_masses_by_direction_mₑ": {"at 6° from the normal to the ab plane": 0.53, "along b": 0.86, "at 6° from a": 0.95}, "electron_density_of_states_mass_mₑ": 1.6, "effective_density_of_conduction_states_at_300_K_per_cm3": 5.3e+19, "conduction_bottom_at": "near k = (0.31, 0, −0.05)", "distance_to_the_next_conduction_band_eV": 0.0, "hole_mass_mₑ": 1.0, "hole_masses_by_direction_mₑ": {"at 2° from the normal to the ab plane": 0.61, "along b": 1.3, "at 2° from a": 2.3}, "hole_density_of_states_mass_mₑ": 2.7, "effective_density_of_valence_states_at_300_K_per_cm3": 1.1e+20, "valence_top_at": "near k = (0.17, 0.23, −0.11)", "distance_to_the_next_valence_band_eV": 0.2}, "structure": {"cell": {"a": 7.476, "b": 9.712, "c": 7.412, "beta": 115.18}, "sites": [["Ba", "4e", 0.0818, 0.0985, 0.2741], ["Al", "4e", 0.4373, 0.7131, 0.8788], ["Al", "4e", 0.4428, 0.0057, 0.769], ["P", "4e", 0.2388, 0.6797, 0.0613], ["P", "4e", 0.298, 0.1179, 0.9655]], "relaxed_in": "r²SCAN", "starting_structure": "a guess, made by putting other elements into another crystal's structure, and relaxing or resizing it with learned potentials"}, "ground_state": {"method": "r²SCAN", "program": "dft", "energy_above_hull_meV_per_atom": 19, "magnetic_order": "none"}, "notes_on_the_results": {"notes": ["The valence band comes within 0.02 eV of its top at Γ too.", "The remaining notes are on the crystal's structure and ground state.", "Learned potentials relaxed some other structures of this formula and put them higher, and DFT didn't calculate them, so one may still be lower."]}, "run_times": {"this_property": ["r²SCAN single point with band energies, 6 runs (20 atoms, 3×3×3 k-mesh): from 10 s (bands at 44 k-points) to 30 s (bands at 278 k-points) on 16 vCPUs (AMD EPYC), summing to 2.3 min.", "r²SCAN single point with band energies (20 atoms, 3×3×3 k-mesh, bands at 2 k-points): 11 s on 4 vCPUs (AMD EPYC).", "BoltzTraP2, band interpolation and Boltzmann transport (20 atoms, 8 bands, 792 irreducible k-points): 25 s on 4 vCPUs (AMD EPYC).", "Together these used 39 vCPU-minutes."]}}